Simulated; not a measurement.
{"series": "Core-level shifts of the host's atoms around a guest on a site of Hf next to a vacancy of Hf in hafnon, HfSiO₄", "what_changes": "the guest and the charge, and with them at times the shape or the kind of site", "about": "These values are gathered from the members' own records, and the series may have further members that aren't given here. A pair of members is compared in the methods that have both. The methods disagree on it if two put it in opposite orders, each by more than any stated margin, and it's otherwise too close to tell if one is within that margin. Signs are counted likewise. A percentage is null where the mean size is within the margin. Agreement between methods doesn't show that they're right.", "quantities": [{"quantity": "the O 1s shift of any O that is bonded to H, or else of the defect's own O, or else of the one whose bonds it changes most, or if our count of bonds finds none, of the one within 5.5 Å that has the largest initial-state shift, against its own site in the perfect crystal (or, if it's on none, the mean of the sites), in eV", "methods_and_checks": ["Each is a ΔSCF shift in VASP, with a whole core hole, on r²SCAN's structure in a cell of 180 sites, and is positive for a higher binding energy. A small v is a vacancy. This method missed its lab check: r²SCAN's shifts of hosts' atoms were a mean 56% off those measured for the same bonds at surfaces, at interfaces and in films, mostly too large at charged defects and too small at neutral ones, and its shifts of guests were 89% off. That of Si–H in silicon had the wrong sign, and no metal's line was checked."], "members": [{"member": "Ti_Hf–v_Hf(-2)", "note": "The O is on or near a site of its own, 1.8 Å from the nearest part of the defect, and has 1 O at 1.49 Å and 1 Si at 1.70 Å. Another O's initial-state shift in r²SCAN is the other way, -1.96 eV against this one's +1.47. With the hole the lowest empty level lies only 0.05 eV in r²SCAN and 0.05 eV in PBEsol above the highest filled one, at this k-point. So some charge may have fallen towards that hole, or another final state may lie close by, and this shift is less sure.", "r²SCAN": 1.29, "HSE06": 1.56, "PBEsol": 1.12}, {"member": "Ti_Hf–v_Hf(0)", "note": "The O is on or near a site of its own, 1.9 Å from the nearest part of the defect, and has 1 O at 1.49 Å and 1 Si at 1.70 Å. Another O's initial-state shift in r²SCAN is the other way, -1.30 eV against this one's +1.94. With the hole the lowest empty level lies only 0.06 eV in r²SCAN and 0.10 eV in PBEsol above the highest filled one, at this k-point. So some charge may have fallen towards that hole, or another final state may lie close by, and this shift is less sure.", "r²SCAN": 1.77, "HSE06": 2.02, "PBEsol": 1.61}], "agreement": {"margin": 0.1, "all methods": {"on_each_member's_sign": {"agree": 2, "disagree": 0}, "on_each_pair's_order": {"agree": 1, "disagree": 0}}, "HSE06 against r²SCAN": {"on_each_member's_sign": {"agree": 2, "disagree": 0}, "on_each_pair's_order": {"agree": 1, "disagree": 0}, "mean_difference": 0.26, "mean_absolute_difference_as_percent_of_the_mean_size": 17.0, "mean_absolute_difference_in_changes_between_members_as_percent_of_their_mean_size": 4.2}, "PBEsol against r²SCAN": {"on_each_member's_sign": {"agree": 2, "disagree": 0}, "on_each_pair's_order": {"agree": 1, "disagree": 0}, "mean_difference": -0.165, "mean_absolute_difference_as_percent_of_the_mean_size": 10.8, "mean_absolute_difference_in_changes_between_members_as_percent_of_their_mean_size": 2.1}}}]}